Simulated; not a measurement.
{"reaction": "MoH2(EtCp)2 + OH → MoH2(cyclo[C(CHCH3)CHCHCHCH])(EtCp) + H2O", "what": "Abstraction in the gas: OH takes H from C.", "abbreviations": {"EtCp": "ethylcyclopentadienyl, C7H9"}, "about": "One reaction of two uncharged molecules in the gas. The first is a precursor for atomic layer or chemical vapour deposition, a fragment of one or the product of its earlier exchanges, and the other a co-reactant, etchant, by-product or radical that it may meet. Such reactions run where doses overlap, and are only analogues of those on a surface. The reaction was listed by rule, so the same pair may react faster in another way, and its molecules may never have been made. Each is taken as a monomer, though some, such as BH3 and many of Al's, dimerise. Formulas show which atoms are joined, and no multiple bonds.", "method": {"program": "PySCF 2.15.1, in Gaussian basis sets with density fitting. Elements beyond Kr have scalar-relativistic core potentials, and lighter ones no relativity.", "search": "The learned potential OrbMol-v2 searched each molecule's shapes, conformers and spins. It sought the path from random guesses with the bonds half made, and by drawing the free molecules together, and followed each saddle down on both sides. Isomers of one complex are taken to interconvert freely.", "structures": "The lowest few forms of each molecule and the lowest path's saddles were relaxed in ωB97X-D3(BJ), in def2-TZVP with def2-SVP on C and H. So were that path's intermediates, and the reactants' complex and the deepest one where the potential binds them by over 34 kJ/mol, in one whole spin. That functional also gave the harmonic vibrations (by finite differences), the dipoles, the Mayer bond orders and the Hirshfeld charges, whose free atoms are spherical, spin-restricted Hartree–Fock ones.", "energies": "Single points on those structures in def2-TZVPD, with no counterpoise correction. ωB97M-V is the main method, and each molecule has the spin that is lowest in it. Open shells are unrestricted, and so is a singlet saddle, pair's complex or molecule with a partly filled d shell, where ωB97X-D3(BJ) finds that lower. Those states were tested for stability only in that functional, from which the others start. The d⁰ molecules of Cr, Ru and Os were tested too, unless a doubt says otherwise, but are taken as open shells only where all four functionals prefer that by 8 kJ/mol or more, since exact exchange favours it. Other singlet molecules are restricted and untested. r²SCAN has no exact exchange, and usually puts barriers too low. Spin–orbit coupling is left out, but for the levels of free O, OH and halogen atoms, which are from separate first-order PBE0 runs in our DFT code.", "thermal_terms": "Ideal gases at 1 bar, of rigid rotors with unscaled harmonic vibrations, each in one conformer. The entropy of modes under about 100 cm⁻¹ is damped by Grimme's formula. All the methods share these terms.", "rates": "Transition-state theory from the free reactants over each saddle, with Eckart's tunnelling. That is in series with their meeting, as hard spheres 5 Å across, and with the products' parting, by detailed balance with such a meeting (or for a single product, with its falling apart at kT/h). They're forward rates, in the limit of high pressure, with any complex in a steady state. An error of 10 kJ/mol changes one eightfold at 300 °C. The shared entropies' error can be tenfold too, and isn't in the spread."}, "known_errors": ["Against measurements on small molecules, ωB97M-V missed three of our five marks. Its reaction enthalpies are off by 7 kJ/mol on average (8%) in 27 cases with no transition metal, which passed, and by 20 (24%) in 14 with one, which missed. Its 16 rates of abstraction are off threefold on average, which passed. Its 12 other rates are off twentyfold, and their changes between like cases by 106%, which missed. The worst are its only two of transition metals: Ti(NMe2)4 with NH3 is ten million times too slow, for no known reason, and Fe(CO)4 with H2, which changes spin, 20,000 times too fast. Its 20 activation energies are off by 7 kJ/mol (42%), which missed. In that order CCSD(T), which lacks that Ti case, is off by 6%, 16%, elevenfold, eightfold and 21%. Four more cases have no calculated rate. Nearly all the rates are of silanes and germanes, and none is of Mo, W, Ru, Rh or Ir, nor of an exchange between centres, a silylation, an addition to an oxo or a transfer of O.", "In 47 random cases with a rate, most of them small, a separate search from other random starts gave one over ten times higher in 1 (2%), by 300,000 times, and over ten times lower in 2.", "DFT refines only the potential's lowest saddle for a stage, unless that fails. "], "molecules": {"MoH2(EtCp)2": {"spin": "singlet", "reacting_bonds": ["C–H 1.10 Å, order 0.94"], "charges_e": ["Mo +0.35", "C -0.07"], "dipole_D": 0.99, "symmetry_number": 1}, "OH": {"spin": "doublet", "dipole_D": 1.75, "symmetry_number": 1}, "MoH2(cyclo[C(CHCH3)CHCHCHCH])(EtCp)": {"spin": "doublet", "charges_e": ["Mo +0.36"], "dipole_D": 1.31, "symmetry_number": 1}, "H2O": {"spin": "singlet", "reacting_bonds": ["O–H 0.96 Å, order 1.00"], "dipole_D": 2.05, "symmetry_number": 2}}, "reaction_enthalpy_at_298_K_kJ_mol": {"ωB97M-V": -113.8, "PW6B95-D3(BJ)": -123.7, "PBE0-D3(BJ)": -122.3, "r²SCAN-D4": -132.1, "range": "18.3 kJ/mol, 15% of their mean size", "signs": "agree"}, "of_which_zero_point_kJ_mol": -4.3, "reaction_entropy_at_298_K_J_mol_K": 15.9, "ωB97M-V_reaction_free_energy_at_1_bar_kJ_mol": {"100 °C": -119.7, "200 °C": -121.4, "300 °C": -123.0, "400 °C": -124.7}, "paths": [{"whole_spin": "doublet", "tries": 224, "path": "The lowest found. A lower one may exist.", "stages": [{"saddle_between": "the reactants' complex and the products' complex, by descents in DFT", "imaginary_mode_cm-1": "1487i", "enthalpy_over_the_free_reactants_at_298_K_kJ_mol": {"ωB97M-V": -39.1, "PW6B95-D3(BJ)": -47.1, "PBE0-D3(BJ)": -53.2, "r²SCAN-D4": -76.2, "range": "37.1 kJ/mol, 69% of their mean size", "signs": "agree"}, "of_which_zero_point_kJ_mol": -3.8, "entropy_at_298_K_J_mol_K": -143.8, "parting": ["C–H 1.39 Å, order 0.51"], "forming": ["O–H 1.22 Å, order 0.47"], "other_bonds_between_the_two": ["Mo–O 2.59 Å, order 0.36"], "charge_on_the_first_reactants_atoms_e": 0.23, "spin_on_them": 0.86, "structure_Å": "Mo 0.00 0.00 0.00; C -3.38 2.13 -0.58; H -4.42 2.35 -0.28; H -3.10 2.85 -1.36; H -2.73 2.31 0.29; C -3.25 0.69 -1.06; H -3.90 0.54 -1.94; H -3.60 -0.01 -0.29; C -1.86 0.28 -1.46; C -1.42 -1.06 -1.63; H -2.00 -1.94 -1.37; C -0.07 -1.04 -2.06; H 0.54 -1.92 -2.27; C 0.33 0.32 -2.23; H 1.29 0.68 -2.60; C -0.77 1.13 -1.86; H -0.80 2.22 -1.90; C -0.10 -2.39 3.88; H -0.66 -3.28 4.22; H -0.76 -1.52 4.05; H 0.76 -2.28 4.56; C 0.29 -2.53 2.42; H 0.69 -3.51 2.13; H -0.85 -2.27 1.67; C 0.99 -1.44 1.81; C 0.90 -0.04 2.16; H 0.41 0.35 3.04; C 1.74 0.73 1.28; H 2.00 1.77 1.40; C 2.21 -0.15 0.27; H 2.89 0.12 -0.54; C 1.68 -1.45 0.54; H 1.89 -2.35 -0.03; H -1.12 0.79 0.96; H 0.17 1.63 0.13; O -1.68 -1.71 0.97; H -2.20 -1.20 1.60"}], "lowest_complexes_found": [{"what": "the reactants' complex", "enthalpy_over_the_free_reactants_at_298_K_kJ_mol": {"ωB97M-V": -137.2, "PW6B95-D3(BJ)": -138.7, "PBE0-D3(BJ)": -132.3, "r²SCAN-D4": -156.9, "range": "24.6 kJ/mol, 17% of their mean size", "signs": "agree"}, "entropy_at_298_K_J_mol_K": -136.7, "parting": ["C–H 1.10 Å, order 0.90"], "forming": ["O–H 2.32 Å, order 0.00"], "other_bonds_between_the_two": ["Mo–O 2.01 Å, order 0.92"], "charge_on_the_first_reactants_atoms_e": 0.25, "spin_on_them": 1.0}, {"what": "the products' complex", "enthalpy_over_the_free_reactants_at_298_K_kJ_mol": {"ωB97M-V": -137.0, "PW6B95-D3(BJ)": -144.8, "PBE0-D3(BJ)": -145.6, "r²SCAN-D4": -155.2, "range": "18.2 kJ/mol, 12% of their mean size", "signs": "agree"}, "entropy_at_298_K_J_mol_K": -109.1, "parting": ["C–H 2.90 Å, order 0.00"], "forming": ["O–H 0.98 Å, order 0.97"], "charge_on_the_first_reactants_atoms_e": 0.18, "spin_on_them": 1.0}]}], "rates": {"°C": [100, 200, 300, 400], "log10_rate_constant_cm3_per_molecule_and_s": {"ωB97M-V": [-9.3, -9.6, -10.1, -10.4], "PW6B95-D3(BJ)": [-9.3, -9.3, -9.5, -9.9], "PBE0-D3(BJ)": [-9.3, -9.2, -9.3, -9.5], "r²SCAN-D4": [-9.3, -9.2, -9.2, -9.1], "range": [0.0, 0.4, 0.9, 1.3]}, "ωB97M-V_log10_chance_per_collision": [-0.1, -0.4, -0.9, -1.3], "ωB97M-V_limited_at_300_°C_by": "a saddle", "ωB97M-V_tunnelling_factor_at_the_highest_saddle": [1.0, 1.0, 1.0, 1.0]}, "doubts": ["Some of these results are doubtful; see the notes after them."], "notes_on_the_results": {"doubts": ["Its highest saddle lies below the free reactants in electronic energy, where transition-state theory overstates the rate. No barrier was sought on the way into the complex before it."]}, "run_times": ["search over shapes, conformers and spins, with the learned potential OrbMol-v2, 2 runs (34 to 35 atoms): 283 to 359 s each on 16 vCPUs (AMD EPYC, Intel Xeon).", "ωB97X-D3(BJ) relaxations and vibrations, and single points in four functionals, in PySCF, 2 runs (34 to 35 atoms): 4,807 to 7,894 s each on 16 vCPUs (AMD EPYC).", "search over shapes, conformers and spins, with the learned potential OrbMol-v2, 2 runs (2 to 3 atoms): 9 to 13 s each on 4 vCPUs (Intel Xeon).", "ωB97X-D3(BJ) relaxations and vibrations, and single points in four functionals, in PySCF, 2 runs (2 to 3 atoms): 7 to 18 s each on 4 vCPUs (AMD EPYC).", "search for a reaction's path, with the learned potential OrbMol-v2, 2 runs (37 atoms): 3,152 to 3,396 s each on 16 vCPUs (AMD EPYC).", "ωB97X-D3(BJ) saddle search and vibrations, and single points in four functionals, in PySCF (37 atoms): 25,782 s on 16 vCPUs (Intel Xeon).", "ωB97X-D3(BJ) relaxation of a complex, its vibrations, and single points in four functionals, in PySCF, 2 runs (37 atoms): 10,156 to 21,635 s each on 16 vCPUs (Intel Xeon)."]}